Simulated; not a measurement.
{"formula": "Bi4F15", "space_group": "R-3c", "property": "magnetic ground state among collinear orders", "method": {"name": "r²SCAN", "program": "dft", "known_error": "On oxides and halides that come out as metals without a U in our tests, it told rightly whether a magnet has a net moment or is an antiferromagnet in 25 of 44, and gave moments to 32 of 38 that have no magnetic order. Its competing phases and elements may have used any of our builds. Put on one zero, their energies agreed within 0.13 meV per atom in nine of ten, but about one magnetic run in fifty ended in another state."}, "notes": ["The moments are spins alone, and a site's is that within a sphere whose radius is about 0.4 of its atom's shortest bond.", "A label such as Bi2 counts that element's sites, in the structure's order.", "The values with spin–orbit coupling rest on a further run, with no atom moved and the spins started along c. All the others leave it out.", "The polarisation is averaged over about 0.1 eV.", "Without a U, r²SCAN can turn an insulating oxide or halide with moments into a metal.", "r²SCAN can give a metal moments that are too large, or that the real one lacks, and can choose the wrong order."], "caution": "Some of these results are doubtful; see the notes after them.", "values": {"magnetic_order": "ferromagnetic", "kind_of_order_is_decided_in_this_method": false, "net_moment_μB_per_formula_unit": 0.61, "magnetisation_T": 0.024, "site_moments_μB": {"Bi2": 0.03, "F1": 0.04, "F2": 0.05}, "spin_polarisation_at_fermi_level_percent": 0, "with_spin_orbit": {"net_spin_moment_μB_per_formula_unit": 0.59}, "without_it_on_the_same_k_points": {"net_spin_moment_μB_per_formula_unit": 0.62}, "list_of_orders": [{"order": "parallel spins", "energy_meV_per_magnetic_atom": 0}, {"order": "no moments", "energy_meV_per_magnetic_atom": 0.4}]}, "structure": {"cell": {"a": 13.17, "c": 11.868}, "sites": [["Bi", "6a", 0, 0, 0.25], ["Bi", "18e", 0.4223, 0, 0.25], ["F", "18e", 0.7249, 0, 0.25], ["F", "36f", 0.0575, 0.4766, 0.633], ["F", "36f", 0.0611, 0.1414, 0.1494]], "relaxed_in": "r²SCAN", "starting_structure": "a guess, made by putting other elements into another crystal's structure, and relaxing or resizing it with learned potentials"}, "ground_state": {"method": "r²SCAN", "program": "dft", "energy_above_hull_meV_per_atom": 3}, "notes_on_the_results": {"notes": ["By their coarse meshes of k-points, the list's energies can be several meV off.", "The magnetic order is undecided, since the lowest states are too close to rank with confidence. One of them has no moments, and the values are for another.", "This is the lowest state found from seven collinear starts. The list's distances and energies, per magnetic atom, are from rougher runs with fewer k-points, on the structure relaxed from parallel spins. With the two compared states relaxed and with the full k-points, the best other state lies 0.5 meV per magnetic atom higher. The atoms that count as magnetic here are 3/4 of the Bi and 3/5 of the F.", "The ground state's Fermi level lies about 0.3 eV below a gap of about 1.0 eV, with 2 holes between them for every 38 atoms. It isn't a half-metal: the majority spin has a gap of 1.22 eV, but the Fermi level lies 0.10 eV below it.", "By the formula's charges, its Bi has a partly filled s shell, so in the real crystal those ions may split into two valences, and have no moments. In our tests the lowest forms of BaBiO₃, SrBiO₃ and BiO₂ had two Bi sites and no moments."]}}